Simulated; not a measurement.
{"material": "I4₁/amd YSi₂(001) on C2/m As₂Te₃(100)", "family": "metals on semiconductors and insulators", "design": {"substrate": "As2Te3", "film": "YSi2", "fit": 1}, "method": "One abrupt interface between two stoichiometric slabs in vacuum, at 0 K, with the film strained to the substrate. Indices are on the axes of each space group's standard setting. Each crystal was relaxed beforehand in r²SCAN+rVV10 in VASP. The learned potential PET-MAD ranked its faces and endings, and with D3 chose the arrangement, and but for magnetic metals and some other magnets set the film's thinning and inner displacements and each slab's far face, which DFT holds as they are. r²SCAN+rVV10 in our DFT code (PAW, 480 eV, dipole correction) relaxed up to 6 Å on each side of the interface, and the same atoms of each slab alone, for up to three pairs of endings. The values are those of the pair with the highest work of separation less the cost of its two cuts, which is the potential's less what the bare slabs gain in DFT. Band edges are those of the unstrained bulk crystals in HSE06, plus any spin–orbit shift from r²SCAN in VASP, lined up by the atoms' potentials in each slab's middle, and followed to the interface along any field there.", "check_against_measurements": {"summary": "The barriers were compared with published measurements on 249 pairs, whatever face was measured and with a pair's two barriers related by its measured gap, and were 0.45 eV off for electrons and 0.53 for holes (root mean square), with the largest misses on wide gaps. Their differences between two substrates under one metal beat predicting none, though for electrons only narrowly without the gaps of over 5 eV, but those between two metals on one substrate didn't: they were 0.44 eV off against 0.38, though 70% of those measured at 0.2 eV or more had the right sign. The works were compared with those of 62 pairs, mostly from liquid drops on ceramics or glass and then raised by 28% (the median by which the solid metals' calculated surface energies exceed their liquids' measured surface tensions), and were 0.76 J/m² too high on average, most of all on nitrides, SiC and diamond, and their differences were worse than predicting none (1.04 against 0.54 J/m²). The dipole is unchecked. Where two metals' barriers were calculated to differ by 0.65 eV or more, the measured difference was typically a third of that, so a ranking of metals is the calculation's, and may not hold in real contacts. The 25 electron barriers that were calculated at 0.6 eV or less, with 1.5 eV or more for holes, were 0.5 eV too low on average. About a fifth of the library was added after this comparison: most of its magnets, ordered alloys and semimetals, every crystal of over 24 atoms, and those with Pr, Nd or a noble gas. Eleven electron barriers with those metals, seven of them Cr's, were then 0.77 eV off, or 0.43 without Cr on BN, which was 2.2 eV too low. Three more were stopped unfinished.", "properties": {"electron barrier": {"bar": "missed, with an error in a change of substrate of 0.63 eV, against a bar of 0.40 and 1.31 for predicting no change", "least_change_taken_as_resolved": "0.65 eV"}, "hole barrier": {"bar": "missed, with an error in a change of substrate of 0.80 eV, against a bar of 0.40 and 1.71 for predicting no change", "least_change_taken_as_resolved": "0.8 eV"}}, "failed": {"a barrier's change between two metals on one substrate": "an error of 0.44 eV, against a bar of 0.40 and 0.38 for predicting no change", "work of separation": "an error in a change of 1.04 J/m², against a bar of 0.45 and 0.54 for predicting no change"}}, "known_limit": "Against measurements of liquid metals on crystals with a gap, this method's works of separation did worse than predicting no change. They are those of ideal, clean faces, and can be many times the measured ones, above all on diamond, SiC and nitrides. Our DFT code often warns that a k-mesh, which is shifted off Γ, lacks the crystal's symmetry. For 107 bulk crystals with that warning, the HSE06 gaps were within 0.1 eV of VASP's. Its effect on the slabs is untested.", "warnings": ["Spin–orbit coupling may close or invert As₂Te₃'s gap, which these edges don't allow for, so they may be out by a few tenths of an eV.", "Nothing tests how far the two crystals would react in time, or whether this interface could be grown. Other faces, endings or oxygen contents can give very different values."], "substrate": {"formula": "As2Te3", "space_group": "C2/m", "lattice_lengths_A": [14.653, 4.022, 10.022], "face": "(100)", "cells_in_the_ending": 1, "outer_planes_before_relaxing": "Te, AsTe at 1.3 Å, AsTe at 2.6 Å", "on_the_relaxed_bare_face": "each element's outermost atom lies at a depth of 0.0 Å for Te and 1.2 Å for As", "hse06_gap_eV": 0.67, "r2scan_rvv10_gap_without_spin_orbit_coupling_eV": 0.57, "spin_orbit_coupling_included": true, "bare_ionisation_energy_eV": 4.88, "bare_electron_affinity_eV": 4.22}, "film": {"formula": "YSi2", "space_group": "I4_1/amd", "lattice_lengths_A": [3.953, 3.953, 14.593], "face": "(001)", "cells_in_the_ending": 1, "outer_planes_before_relaxing": "Si, Y at 1.2 Å, Si at 2.4 Å", "on_the_relaxed_bare_face": "each element's outermost atom lies at a depth of 0.0 Å for Si and 1.1 Å for Y", "note": "The lattice lengths are the unstrained crystal's, and the bare levels the strained film's.", "bare_work_function_eV": 4.54}, "fit": "5 cells of YSi₂(001) on 2 of As₂Te₃(100), with [010] along [010], in 80.6 Å² and 140 atoms; the film is strained by +1.7% and +1.4% in the plane and −2.4% along its normal", "values": {"electron_barrier_eV": 0.15, "hole_barrier_eV": 0.52, "work_of_separation_J_per_m2": 0.45, "shortest_distance_across_A": 2.93, "interface_dipole_eV": 0.18}, "standard_errors": {}, "definitions": {"electron_barrier_eV": "The substrate's conduction edge less the Fermi level.", "hole_barrier_eV": "The Fermi level less the substrate's valence edge.", "work_of_separation_J_per_m2": "The energy to part the interface into two relaxed slabs, with the film still strained.", "shortest_distance_across_A": "The shortest distance between an atom of the substrate and one of the film.", "interface_dipole_eV": "How far joining raises the film's levels against the substrate's, from where a common vacuum level puts them."}, "search": ["the learned potential PET-MAD, with D3's dispersion, relaxed 32 placings, and has a work of separation of 0.44 J/m² for this one", "As₂Te₃ ends, before relaxing and in one cell of its face, in Te, AsTe at 1.3 Å, AsTe at 2.6 Å", "YSi₂ ends, before relaxing and in one cell of its face, in Si, Y at 1.2 Å, Si at 2.4 Å"], "other_endings": [], "bonding": "shortest distance across 2.93 Å (Si–Te, the film's atom first); contacts within 1.17 times their covalent radii and 0.7 Å of both atoms' shortest: Y–Te 2.5 per nm² at 3.10–3.19 Å", "structure": {"cell_A": [[4.022, 0.0, 0.0], [0.0, 20.045, 0.0], [0.0, 0.0, 56.0]], "symbols": "Te As Te As Te Te As Te As Te Te As Te As Te Te As Te As Te Te As Te As Te Te As Te As Te Te As Te As Te Te As Te As Te Te As Te As Te Te As Te As Te Te As Te As Te Te As Te As Te Te As Te As Te Te As Te As Te Te As Te As Te Te As Te As Te Si Y Si Si Y Si Si Y Si Si Y Si Si Y Si Si Y Si Si Y Si Si Y Si Si Y Si Si Y Si Si Y Si Si Y Si Si Y Si Si Y Si Si Y Si Si Y Si Si Y Si Si Y Si Si Y Si Si Y Si", "substrate_atoms": 80, "positions_from_the_learned_potential_A": [[2.01, 5.13, 6.51], [4.02, 6.5, 7.71], [4.01, 1.83, 7.93], [2.0, 3.48, 9.05], [2.0, 8.78, 9.36], [4.02, 5.36, 10.08], [4.01, 0.61, 10.39], [2.0, 2.27, 11.51], [2.01, 7.55, 11.68], [0.0, 8.96, 12.89], [4.02, 4.61, 13.88], [2.01, 6.02, 15.09], [2.01, 1.3, 15.26], [4.02, 2.95, 16.37], [4.02, 8.18, 16.64], [2.01, 4.8, 17.43], [2.01, 0.01, 17.7], [4.02, 1.66, 18.81], [4.02, 6.96, 18.99], [2.01, 8.37, 20.19], [2.01, 4.02, 21.18], [0.0, 5.43, 22.39], [4.02, 0.71, 22.57], [2.01, 2.36, 23.68], [2.01, 7.59, 23.95], [4.02, 4.21, 24.73], [0.0, 9.44, 25.0], [2.01, 1.07, 26.11], [2.01, 6.37, 26.29], [0.0, 7.78, 27.5], [4.02, 3.43, 28.49], [2.01, 4.82, 29.67], [2.01, 0.1, 29.74], [4.02, 1.74, 30.92], [0.0, 6.99, 31.31], [2.01, 3.49, 31.98], [2.01, 8.85, 32.38], [0.0, 0.57, 33.41], [4.01, 5.41, 33.39], [2.01, 6.63, 34.86], [2.01, 15.15, 6.51], [4.02, 16.53, 7.71], [4.01, 11.85, 7.93], [2.0, 13.51, 9.05], [2.0, 18.8, 9.36], [4.02, 15.39, 10.08], [4.01, 10.63, 10.39], [2.0, 12.29, 11.51], [2.01, 17.58, 11.68], [0.0, 18.98, 12.89], [4.02, 14.64, 13.88], [2.01, 16.04, 15.09], [2.01, 11.32, 15.26], [4.02, 12.97, 16.37], [4.02, 18.2, 16.64], [2.01, 14.82, 17.43], [2.01, 10.03, 17.7], [4.02, 11.68, 18.81], [4.02, 16.98, 18.99], [2.01, 18.39, 20.19], [2.01, 14.05, 21.18], [0.0, 15.45, 22.39], [4.02, 10.73, 22.57], [2.01, 12.38, 23.68], [2.01, 17.61, 23.95], [4.02, 14.23, 24.73], [0.0, 19.46, 25.0], [2.01, 11.09, 26.11], [2.01, 16.39, 26.29], [0.0, 17.8, 27.5], [4.02, 13.45, 28.49], [2.01, 14.83, 29.72], [2.01, 10.08, 30.02], [4.02, 11.8, 31.13], [4.02, 17.05, 31.28], [2.01, 13.64, 32.1], [2.0, 18.99, 32.23], [0.0, 10.54, 33.56], [4.01, 15.95, 33.69], [2.0, 17.47, 34.72], [1.99, 3.41, 49.49], [4.0, 1.41, 48.41], [1.99, 3.41, 47.21], [1.99, 1.41, 45.99], [4.0, 3.42, 44.82], [1.99, 1.41, 43.7], [4.0, 1.41, 42.51], [1.99, 3.41, 41.38], [4.0, 1.39, 40.2], [4.0, 3.4, 38.99], [1.99, 1.41, 37.74], [4.0, 19.43, 36.66], [1.99, 19.45, 49.49], [4.0, 17.45, 48.41], [1.99, 19.45, 47.21], [1.99, 17.44, 45.99], [4.0, 19.45, 44.82], [1.99, 17.45, 43.7], [4.0, 17.45, 42.51], [1.99, 19.45, 41.38], [4.0, 17.44, 40.21], [4.0, 19.43, 38.96], [1.99, 17.39, 37.77], [4.0, 15.33, 36.72], [1.99, 15.44, 49.49], [4.0, 13.44, 48.41], [1.99, 15.44, 47.21], [1.99, 13.44, 45.99], [4.0, 15.44, 44.82], [1.99, 13.44, 43.7], [4.0, 13.44, 42.51], [1.99, 15.44, 41.4], [4.0, 13.44, 40.23], [4.0, 15.43, 39.0], [1.99, 13.4, 37.85], [4.0, 11.45, 36.7], [1.99, 11.43, 49.49], [4.0, 9.43, 48.41], [1.99, 11.43, 47.21], [1.99, 9.43, 45.99], [4.0, 11.43, 44.82], [1.99, 9.43, 43.7], [4.0, 9.43, 42.51], [1.99, 11.43, 41.41], [4.0, 9.44, 40.22], [4.0, 11.45, 39.01], [1.99, 9.53, 37.86], [4.01, 7.6, 36.72], [1.99, 7.42, 49.49], [4.0, 5.42, 48.41], [1.99, 7.42, 47.21], [1.99, 5.42, 45.99], [4.0, 7.42, 44.82], [1.99, 5.42, 43.7], [4.0, 5.42, 42.51], [1.99, 7.42, 41.39], [4.0, 5.41, 40.21], [3.99, 7.42, 38.99], [1.99, 5.41, 37.74], [4.0, 3.43, 36.7]], "relaxed_positions_A": [[2.01, 5.13, 6.51], [4.02, 6.5, 7.71], [4.01, 1.83, 7.93], [2.0, 3.48, 9.05], [2.0, 8.78, 9.36], [4.02, 5.36, 10.08], [4.01, 0.61, 10.39], [2.0, 2.27, 11.51], [2.01, 7.55, 11.68], [0.0, 8.96, 12.89], [4.02, 4.61, 13.88], [2.01, 6.02, 15.09], [2.01, 1.3, 15.26], [4.02, 2.95, 16.37], [4.02, 8.18, 16.64], [2.01, 4.8, 17.43], [2.01, 0.01, 17.7], [4.02, 1.66, 18.81], [4.02, 6.96, 18.99], [2.01, 8.37, 20.19], [2.01, 4.02, 21.18], [0.0, 5.43, 22.39], [4.02, 0.71, 22.57], [2.01, 2.36, 23.68], [2.01, 7.59, 23.95], [4.02, 4.21, 24.73], [0.0, 9.44, 25.0], [2.01, 1.07, 26.11], [2.01, 6.37, 26.29], [0.0, 7.78, 27.5], [4.02, 3.43, 28.49], [2.01, 4.84, 29.7], [2.01, 0.1, 29.69], [4.02, 1.75, 30.86], [-0.0, 6.91, 31.24], [2.01, 3.45, 31.96], [2.01, 8.83, 32.27], [-0.0, 0.51, 33.34], [4.01, 5.45, 33.4], [2.0, 6.69, 34.86], [2.01, 15.15, 6.51], [4.02, 16.53, 7.71], [4.01, 11.85, 7.93], [2.0, 13.51, 9.05], [2.0, 18.8, 9.36], [4.02, 15.39, 10.08], [4.01, 10.63, 10.39], [2.0, 12.29, 11.51], [2.01, 17.58, 11.68], [0.0, 18.98, 12.89], [4.02, 14.64, 13.88], [2.01, 16.04, 15.09], [2.01, 11.32, 15.26], [4.02, 12.97, 16.37], [4.02, 18.2, 16.64], [2.01, 14.82, 17.43], [2.01, 10.03, 17.7], [4.02, 11.68, 18.81], [4.02, 16.98, 18.99], [2.01, 18.39, 20.19], [2.01, 14.05, 21.18], [0.0, 15.45, 22.39], [4.02, 10.73, 22.57], [2.01, 12.38, 23.68], [2.01, 17.61, 23.95], [4.02, 14.23, 24.73], [0.0, 19.46, 25.0], [2.01, 11.09, 26.11], [2.01, 16.39, 26.29], [0.0, 17.8, 27.5], [4.02, 13.45, 28.49], [2.01, 14.84, 29.74], [2.01, 10.08, 29.93], [4.02, 11.8, 31.04], [4.02, 17.0, 31.27], [2.01, 13.59, 32.08], [2.01, 18.97, 32.12], [-0.0, 10.48, 33.43], [4.02, 16.0, 33.71], [2.0, 17.56, 34.74], [1.99, 3.43, 49.49], [4.01, 1.43, 48.41], [1.99, 3.43, 47.21], [2.0, 1.43, 45.99], [4.0, 3.43, 44.82], [1.99, 1.43, 43.7], [4.0, 1.43, 42.51], [1.99, 3.43, 41.42], [4.0, 1.42, 40.22], [4.0, 3.43, 39.0], [1.99, 1.42, 37.85], [4.0, 19.47, 36.73], [1.99, 19.47, 49.49], [4.01, 17.46, 48.41], [1.99, 19.47, 47.21], [2.0, 17.46, 45.99], [4.0, 19.47, 44.82], [1.99, 17.47, 43.7], [4.0, 17.47, 42.51], [1.99, 19.46, 41.42], [4.0, 17.46, 40.23], [4.0, 19.44, 39.0], [1.99, 17.42, 37.84], [4.0, 15.33, 36.78], [1.99, 15.46, 49.49], [4.01, 13.46, 48.41], [1.99, 15.46, 47.21], [2.0, 13.45, 45.99], [4.0, 15.46, 44.82], [1.99, 13.46, 43.7], [4.0, 13.46, 42.51], [1.99, 15.46, 41.43], [4.0, 13.46, 40.25], [4.0, 15.45, 39.03], [1.99, 13.42, 37.93], [4.01, 11.47, 36.79], [1.99, 11.45, 49.49], [4.01, 9.45, 48.41], [1.99, 11.45, 47.21], [2.0, 9.45, 45.99], [4.0, 11.45, 44.82], [1.99, 9.45, 43.7], [4.0, 9.45, 42.51], [1.99, 11.45, 41.45], [4.0, 9.43, 40.24], [4.0, 11.45, 39.06], [1.99, 9.52, 37.95], [4.01, 7.63, 36.78], [1.99, 7.44, 49.49], [4.01, 5.44, 48.41], [1.99, 7.44, 47.21], [2.0, 5.44, 45.99], [4.0, 7.44, 44.82], [1.99, 5.44, 43.7], [4.0, 5.44, 42.51], [1.99, 7.43, 41.42], [4.0, 5.42, 40.22], [4.0, 7.42, 39.04], [1.99, 5.46, 37.8], [4.0, 3.43, 36.73]], "largest_force_eV_per_A": 0.017}, "run_times": ["structure search with the learned potential PET-MAD and D3 (140 atoms): 203 s on 16 vCPUs (Intel Xeon).", "r²SCAN+rVV10 potentials and edges of a bulk crystal in our DFT code (10 atoms): 6 s on 16 vCPUs (AMD EPYC).", "HSE06 band edges of a bulk crystal in our DFT code (10 atoms): 19 s on 16 vCPUs (AMD EPYC).", "r²SCAN+rVV10 relaxation of a slab in our DFT code, 3 runs (60 to 140 atoms): 84 to 886 s each on 16 vCPUs (AMD EPYC, Intel Xeon).", "r²SCAN+rVV10 single point of a slab in our DFT code, 3 runs (60 to 140 atoms): 60 to 466 s each on 16 vCPUs (Intel Xeon)."]}